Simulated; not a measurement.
{"series": "Wet etching by HF₂⁻, with 2 further water molecules: MH–H with two M′H₃ groups", "what_changes": "the elements M and M′", "about": "These values are gathered from the members' own records, and the series may have further members that aren't given here. A pair of members is compared in the methods that have both. The methods disagree on it if two put it in opposite orders, each by more than any stated margin, and it's otherwise too close to tell if one is within that margin. Signs are counted likewise. A percentage is null where the mean size is within the margin. Agreement between methods doesn't show that they're right.", "quantities": [{"quantity": "the free-energy barrier at 25 °C, in kJ/mol, as the largest rise from the separate reactants, their complex or an intermediate", "methods_and_checks": ["Each cluster is a free molecule, whose name gives the bond that breaks after a dash, or as atoms 1 and 2 of its SMILES, and one step's rate isn't a film's etch rate. The functionals' values are def2-TZVPD single points by PySCF 2.15.1, in SMD water unless another continuum is named, on B3LYP-D4's structures, which a learned potential proposed, and with B3LYP-D4's vibrations. Any CCSD(T) is Psi4 1.11's DLPNO, with MP2's correction to the basis limit and ωB97M-V's solvation. The separate reactants are the cluster alone, and the etchant with its waters, each at 1 mol/L but for water, which is pure. Every method's barrier is along the path whose top is the lowest found by ωB97M-V, though it may start from a minimum beside that path, and every method's highest free energy is on that same path, which needn't be the lowest by the other methods. These calculations missed their check against measurements. ωB97M-V's barriers are 13 kJ/mol (17%) off on average for molecules in water, and order 49 of 53 clearly different pairs rightly, but its differences are about as far off as the measured ones are large. Against films' etch rates it's 27 kJ/mol (30%) off for Si, Ge and their compounds, and 44 (54%) too low for metals' oxides. It orders only 24 of 35 clear pairs of films rightly, and wrongly makes nitride faster than silica in dilute HF, and Ge slower than Si in H₂O₂."], "members": [{"member": "SiH(SiH₃)₂–H", "note": "Associative.", "ωB97M-V": 86.2, "PBE0-D3(BJ)": 87.3, "r²SCAN-D4": 78.9, "LC-ωPBE-D3(BJ)": 93.3, "CCSD(T)": 99.7, "ωB97M-V in C-PCM": 86.4}, {"member": "GeH(GeH₃)₂–H", "note": "Direct.", "ωB97M-V": 142.5, "PBE0-D3(BJ)": 141.1, "r²SCAN-D4": 128.5, "LC-ωPBE-D3(BJ)": 149.2, "ωB97M-V in C-PCM": 151.2}], "agreement": {"margin": 4.0, "all methods": {"on_each_member's_sign": {"agree": 2, "disagree": 0}, "on_each_pair's_order": {"agree": 1, "disagree": 0}}, "PBE0-D3(BJ) against ωB97M-V": {"on_each_member's_sign": {"agree": 2, "disagree": 0}, "on_each_pair's_order": {"agree": 1, "disagree": 0}, "mean_difference": -0.15, "mean_absolute_difference_as_percent_of_the_mean_size": 1.1, "mean_absolute_difference_in_changes_between_members_as_percent_of_their_mean_size": 4.4}, "r²SCAN-D4 against ωB97M-V": {"on_each_member's_sign": {"agree": 2, "disagree": 0}, "on_each_pair's_order": {"agree": 1, "disagree": 0}, "mean_difference": -10.6, "mean_absolute_difference_as_percent_of_the_mean_size": 9.3, "mean_absolute_difference_in_changes_between_members_as_percent_of_their_mean_size": 11.9}, "LC-ωPBE-D3(BJ) against ωB97M-V": {"on_each_member's_sign": {"agree": 2, "disagree": 0}, "on_each_pair's_order": {"agree": 1, "disagree": 0}, "mean_difference": 6.9, "mean_absolute_difference_as_percent_of_the_mean_size": 6.0, "mean_absolute_difference_in_changes_between_members_as_percent_of_their_mean_size": 0.7}, "ωB97M-V in C-PCM against ωB97M-V": {"on_each_member's_sign": {"agree": 2, "disagree": 0}, "on_each_pair's_order": {"agree": 1, "disagree": 0}, "mean_difference": 4.45, "mean_absolute_difference_as_percent_of_the_mean_size": 3.9, "mean_absolute_difference_in_changes_between_members_as_percent_of_their_mean_size": 15.1}}}, {"quantity": "the path's highest free energy above the separate reactants at 25 °C, in kJ/mol", "methods_and_checks": ["Each cluster is a free molecule, whose name gives the bond that breaks after a dash, or as atoms 1 and 2 of its SMILES, and one step's rate isn't a film's etch rate. The functionals' values are def2-TZVPD single points by PySCF 2.15.1, in SMD water unless another continuum is named, on B3LYP-D4's structures, which a learned potential proposed, and with B3LYP-D4's vibrations. Any CCSD(T) is Psi4 1.11's DLPNO, with MP2's correction to the basis limit and ωB97M-V's solvation. The separate reactants are the cluster alone, and the etchant with its waters, each at 1 mol/L but for water, which is pure. Every method's barrier is along the path whose top is the lowest found by ωB97M-V, though it may start from a minimum beside that path, and every method's highest free energy is on that same path, which needn't be the lowest by the other methods. These calculations missed their check against measurements. ωB97M-V's barriers are 13 kJ/mol (17%) off on average for molecules in water, and order 49 of 53 clearly different pairs rightly, but its differences are about as far off as the measured ones are large. Against films' etch rates it's 27 kJ/mol (30%) off for Si, Ge and their compounds, and 44 (54%) too low for metals' oxides. It orders only 24 of 35 clear pairs of films rightly, and wrongly makes nitride faster than silica in dilute HF, and Ge slower than Si in H₂O₂."], "members": [{"member": "SiH(SiH₃)₂–H", "ωB97M-V": 86.2, "PBE0-D3(BJ)": 87.3, "r²SCAN-D4": 78.9, "LC-ωPBE-D3(BJ)": 93.3, "CCSD(T)": 99.7, "ωB97M-V in C-PCM": 86.4}, {"member": "GeH(GeH₃)₂–H", "ωB97M-V": 142.5, "PBE0-D3(BJ)": 141.1, "r²SCAN-D4": 128.5, "LC-ωPBE-D3(BJ)": 149.2, "ωB97M-V in C-PCM": 151.2}], "agreement": {"margin": 4.0, "all methods": {"on_each_member's_sign": {"agree": 2, "disagree": 0}, "on_each_pair's_order": {"agree": 1, "disagree": 0}}, "PBE0-D3(BJ) against ωB97M-V": {"on_each_member's_sign": {"agree": 2, "disagree": 0}, "on_each_pair's_order": {"agree": 1, "disagree": 0}, "mean_difference": -0.15, "mean_absolute_difference_as_percent_of_the_mean_size": 1.1, "mean_absolute_difference_in_changes_between_members_as_percent_of_their_mean_size": 4.4}, "r²SCAN-D4 against ωB97M-V": {"on_each_member's_sign": {"agree": 2, "disagree": 0}, "on_each_pair's_order": {"agree": 1, "disagree": 0}, "mean_difference": -10.6, "mean_absolute_difference_as_percent_of_the_mean_size": 9.3, "mean_absolute_difference_in_changes_between_members_as_percent_of_their_mean_size": 11.9}, "LC-ωPBE-D3(BJ) against ωB97M-V": {"on_each_member's_sign": {"agree": 2, "disagree": 0}, "on_each_pair's_order": {"agree": 1, "disagree": 0}, "mean_difference": 6.9, "mean_absolute_difference_as_percent_of_the_mean_size": 6.0, "mean_absolute_difference_in_changes_between_members_as_percent_of_their_mean_size": 0.7}, "ωB97M-V in C-PCM against ωB97M-V": {"on_each_member's_sign": {"agree": 2, "disagree": 0}, "on_each_pair's_order": {"agree": 1, "disagree": 0}, "mean_difference": 4.45, "mean_absolute_difference_as_percent_of_the_mean_size": 3.9, "mean_absolute_difference_in_changes_between_members_as_percent_of_their_mean_size": 15.1}}}]}